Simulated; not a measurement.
{"formula": "Sr2Ag2Ge", "space_group": "C2/c", "property": "plasma frequency and Fermi velocity", "method": {"name": "r²SCAN", "program": "The DFT code and BoltzTraP2 26.3.1", "known_error": "In our tests on 28 metals, its plasma frequencies missed the measured ones by 13% in the median and were mostly too high, most of all in the magnets Fe and FeSn, at 1.7 and 2.6 times the measured."}, "notes": ["BoltzTraP2 interpolated the bands from 14394 irreducible k-points. The sums over the Fermi surface are at 300 K, without spin–orbit coupling. The plasma frequency is Drude's, unscreened. All electrons are taken to have one mean free path λ, which isn't calculated. Correlations that make electrons heavier are left out."], "caution": "Some of these results are doubtful; see the notes after them.", "values": {"plasma_frequency_eV": 1.42, "rms_fermi_velocity_1e5_m_per_s": 3.79, "resistivity_times_mean_free_path_1e-16_ohm_m2": 99.6, "lowest_plasma_frequency_eV": 1.11, "highest_plasma_frequency_eV": 1.82, "resistivity_times_mean_free_path_along_best_axis_1e-16_ohm_m2": 67.4, "resistivity_times_mean_free_path_along_worst_axis_1e-16_ohm_m2": 141}, "structure": {"cell": {"a": 10.248, "b": 5.998, "c": 8.678, "beta": 104.78}, "sites": [["Sr", "8f", 0.1522, 0.1344, 0.1531], ["Ag", "8f", 0.1297, 0.374, 0.4944], ["Ge", "4e", 0, 0.67, 0.25]], "relaxed_in": "r²SCAN", "starting_structure": "a guess, made by putting other elements into a known structure and scaling its cell"}, "ground_state": {"method": "r²SCAN", "program": "dft", "energy_above_hull_meV_per_atom": 75, "magnetic_order": "none"}, "notes_on_the_results": {"notes": ["The plasma frequency is 1.82 eV at 17° from [10−1], 1.24 at 7° from [101] and 1.11 along b, with a root mean square of 1.42. On their own k-mesh, these sums have 0.14 states per eV and atom at the Fermi level.", "The resistivity times λ is 67.4 × 10⁻¹⁶ Ω m² at 19° from [10−1], 122 at 9° from [101] and 141 along b, with a harmonic mean of 99.6.", "In this method it has few carriers, whose number rests on a slight overlap of the bands, so these figures are only rough."]}, "run_times": {"this_property": ["r²SCAN single point with band energies, 17 runs (10 atoms, 192 k-points): from 13 s (bands at 86 k-points) to 91 s (bands at 2,495 k-points) on 16 vCPUs, summing to 16 min.", "BoltzTraP2, band interpolation and Boltzmann transport, 4 runs (10 atoms, 3 bands): from 2 s (86 irreducible k-points) to 11 s (1,651 irreducible k-points) on 4 vCPUs (Intel Xeon), summing to 17 s.", "BoltzTraP2, band interpolation and Boltzmann transport, 2 runs (10 atoms, 3 bands): 57 s (4,991 irreducible k-points) and 11 min (14,394 irreducible k-points) on 32 vCPUs (AMD EPYC).", "Together these used 11 vCPU-hours."]}}